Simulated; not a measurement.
{"title": "Ordered monolayers of R–Si(OH)₃ (R = 11-hydroxyundecyl) on hydroxylated α-Al₂O₃(0001), with 15.3 bridging OH per nm²", "method": "Plane-wave PAW DFT in VASP 6.6.1, at 0 K with no vibrations. rev-vdW-DF2 relaxed the structures, and r²SCAN+rVV10, optB88-vdW and BEEF-vdW are single points on those. The three vdW-DFs use VASP's recommended PAW datasets at 500 eV, and r²SCAN+rVV10 harder ones at 600 eV. The single points have real-space projectors, a dipole correction and on a metal a finer mesh of k-points than the relaxations. Smearing is Gaussian, of 0.15 eV on a metal and otherwise 0.03, and energies are extrapolated to none. At each density, rigid molecules with extended chains were packed from random starts, the learned potential PET-MAD-S with D3 relaxed and varied the best of those, and DFT relaxed the lowest few. The free molecule is the lowest of up to four conformers, with its chain extended.", "known_errors": "This kind of calculation missed our marks against measured monolayers, each of which was compared at its measured density, or else at the one with the lowest energy per molecule. For 33 layers the change of work function was off by 0.5 to 0.6 eV (69 to 87%, by the functional), mostly too negative, which is about as poor as guessing one value. Only 8 of those were measured from a clean face, and there rev-vdW-DF2 was off by 0.4 eV (56%). The tilts of 22 were off by 23° (109%), mostly too large. The thicknesses of 13 were off by 18%, and the densities of 18 by 19%, both mostly too small. The energies are unchecked. A second, harder search of 55 random layers found a packing over 0.1 eV lower for 3 of them, by up to 0.3 eV (16%). It moved their changes of work function, which depend strongly on the packing, by about 0.14 eV (12%) on average, and by up to 1.6 eV. Finer k-points moved 16 layers' energies by at most 0.02 eV (0.3% on average). The layer is a perfect crystal with at most three molecules in its cell, on a flat face. So small a cell can space the heads unevenly, which overstates a layer's crowding. A real layer has disordered chains, domains and pinholes, and may rebuild the face, as thiolates do on Cu, Ag and Au by binding adatoms. The search started from the stated form of the head, with acidic protons free to move, so another form may be lower. No barrier to forming the layer, or to its falling apart, was calculated. The energies leave out the entropy that a gas loses on binding, and any solvent, so they don't by themselves say which density forms. Its silanols aren't condensed with each other, as a real silane layer's partly are.", "face": {"name": "hydroxylated α-Al₂O₃(0001), with 15.3 bridging OH per nm²", "made": "The slab was cut from the bulk crystal, with 4 Al–O₃–Al layers, of which the lowest is held. Each outer Al was replaced by three H. Its back is bare and relaxed. It keeps the lattice constants of r²SCAN+rVV10, and was relaxed again in each layer's own cell."}, "molecule": {"formula": "C₁₁H₂₆O₄Si", "smiles": "O[Si](O)(O)CCCCCCCCCCCO", "R": "11-hydroxyundecyl"}, "equation": "O–H* + R–Si(OH)₃ → O–Si(OH)₂R* + H₂O", "notation": "* marks what is on the face, and a negative energy is downhill from the clean face and the gas. A tilt is from the face's normal, and the thickness runs from the clean face's highest atom to each molecule's highest, both other than H, and is averaged over the cell's molecules. The change of work function is that of the vacuum level over the face, against that under the slab. It leaves out band bending.", "layers": [{"molecules_per_nm²": 5.11, "area_per_molecule_Å²": 19.6, "molecules_in_the_cell": 1, "k_points": "4×4", "energy_of_the_equation_per_molecule_eV": {"rev-vdW-DF2": -0.87, "r²SCAN+rVV10": -0.88, "optB88-vdW": -1.33, "BEEF-vdW": -0.24}, "energy_per_area_in_rev-vdW-DF2_eV_per_nm²": -4.4, "change_of_work_function_eV": {"rev-vdW-DF2": 1.72, "r²SCAN+rVV10": 1.78, "optB88-vdW": 1.74, "BEEF-vdW": 1.76}, "tilt_of_each_tail_degrees": [13], "thickness_Å": 16.8, "gauche_bonds_within_the_cell's_tails": 0, "each_molecule's_bonds_to_the_face_Å": ["Si–O 1.66"], "packings_relaxed_with_the_potential": 80, "DFT's_other_packings_above_it_eV_per_molecule": [0.07, 0.13]}, {"molecules_per_nm²": 3.41, "area_per_molecule_Å²": 29.3, "molecules_in_the_cell": 2, "k_points": "3×3", "energy_of_the_equation_per_molecule_eV": {"rev-vdW-DF2": -1.26, "r²SCAN+rVV10": -1.29, "optB88-vdW": -1.71, "BEEF-vdW": -0.7}, "energy_per_area_in_rev-vdW-DF2_eV_per_nm²": -4.3, "change_of_work_function_eV": {"rev-vdW-DF2": 1.78, "r²SCAN+rVV10": 1.82, "optB88-vdW": 1.79, "BEEF-vdW": 1.8}, "tilt_of_each_tail_degrees": [48, 50], "thickness_Å": 12.4, "gauche_bonds_within_the_cell's_tails": 0, "each_molecule's_bonds_to_the_face_Å": ["Si–O 1.64", "Si–O 1.65"], "packings_relaxed_with_the_potential": 80, "DFT's_other_packings_above_it_eV_per_molecule": [0.02, 0.05]}], "between_the_densities": {"molecules_per_nm²_with_the_lowest_energy_per_molecule": {"rev-vdW-DF2": 3.41, "r²SCAN+rVV10": 3.41, "optB88-vdW": 3.41, "BEEF-vdW": 3.41}, "one_density_is_within_0.05_eV_of_the_lowest_in_every_method": true, "energy_of_each_added_molecule_eV": {"from 3.41 to 5.11 per nm²": {"rev-vdW-DF2": -0.1, "r²SCAN+rVV10": -0.1, "optB88-vdW": -0.6, "BEEF-vdW": 0.7}}, "note": "An added molecule's energy is a small difference between two layers, which magnifies their errors several times."}, "structure_of_one_layer": {"molecules_per_nm²": 5.11, "cell_Å": [[4.491, -1.556, 0.0], [-0.898, 4.668, 0.0], [0.0, 0.0, 42.0]], "atoms_Å": ["Al 0.00 0.00 1.00 held", "O 2.92 -0.97 1.14 held", "O 3.87 1.45 1.14 held", "O 1.30 1.07 1.14 held", "Al 0.90 2.59 2.00 held", "Al 2.70 0.52 2.30", "O 0.62 4.04 3.31", "O -0.22 1.63 3.30", "O 2.30 2.11 3.29", "Al -0.90 4.67 4.18", "Al 0.90 2.59 4.64", "O 3.85 1.68 5.51", "O 1.14 0.97 5.50", "O 2.22 3.57 5.50", "Al 2.71 0.50 6.42", "Al 4.50 -1.55 6.80", "O 2.58 2.08 7.93", "O 1.59 -0.44 7.54", "H 1.85 -0.50 8.49", "O 4.14 0.06 7.59", "H 0.34 2.32 7.49", "Si 2.21 2.07 9.54", "O 0.90 1.13 9.82", "O 1.73 3.66 9.81", "C 3.33 1.69 11.01", "C 2.50 1.57 12.31", "C 3.37 1.18 13.51", "C 2.59 1.16 14.82", "C 3.40 0.68 16.02", "C 2.60 0.66 17.32", "C 3.38 0.13 18.52", "C 2.54 0.08 19.80", "C 3.28 -0.49 21.01", "C 2.40 -0.60 22.25", "C 3.12 -1.22 23.44", "O 2.22 -1.60 24.50", "H 0.16 1.28 9.17", "H 1.12 3.79 10.56", "H 3.94 0.79 10.88", "H 3.98 2.57 11.12", "H 2.00 2.53 12.53", "H 1.69 0.83 12.20", "H 4.22 1.88 13.60", "H 3.81 0.18 13.32", "H 2.19 2.17 15.03", "H 1.70 0.51 14.71", "H 3.79 -0.34 15.81", "H 4.30 1.32 16.14", "H 1.69 0.04 17.18", "H 2.23 1.69 17.54", "H 3.76 -0.88 18.30", "H 4.28 0.76 18.69", "H 2.17 1.10 20.04", "H 1.64 -0.53 19.61", "H 4.17 0.13 21.23", "H 3.67 -1.50 20.75", "H 2.01 0.40 22.53", "H 1.51 -1.23 22.01", "H 3.61 -2.16 23.13", "H 3.91 -0.54 23.81", "H 1.87 -0.78 24.90"]}, "run_times": ["rev-vdW-DF2 relaxation of a molecule in VASP, with the learned potential PET-MAD-S choosing the steps, 3 runs (42 atoms): 649 to 907 s each on 32 vCPUs (AMD EPYC).", "single points of a molecule in VASP, in rev-vdW-DF2, optB88-vdW, BEEF-vdW (42 atoms): 498 s on 32 vCPUs (AMD EPYC).", "single points of a molecule in VASP, in r²SCAN+rVV10 (42 atoms): 522 s on 32 vCPUs (AMD EPYC).", "rev-vdW-DF2 relaxation of a molecule in VASP, with the learned potential PET-MAD-S choosing the steps (3 atoms): 206 s on 8 vCPUs (AMD EPYC).", "single points of a molecule in VASP, in rev-vdW-DF2, optB88-vdW, BEEF-vdW (3 atoms): 410 s on 8 vCPUs (AMD EPYC).", "single points of a molecule in VASP, in r²SCAN+rVV10 (3 atoms): 295 s on 8 vCPUs (AMD EPYC).", "search over packings with the learned potential PET-MAD-S and D3 (61 atoms): 570 s on 16 vCPUs (AMD EPYC).", "rev-vdW-DF2 relaxation in VASP, with the learned potential PET-MAD-S choosing the steps, 9 runs (61 to 144 atoms): 531 to 2,210 s each on 32 vCPUs (AMD EPYC).", "rev-vdW-DF2 relaxation in VASP, with the learned potential PET-MAD-S choosing the steps, 3 runs (22 atoms): 263 to 1,599 s each on 16 vCPUs (AMD EPYC).", "single points in VASP, in rev-vdW-DF2, optB88-vdW, BEEF-vdW, 3 runs (61 to 144 atoms): 535 to 938 s each on 32 vCPUs (AMD EPYC).", "single points in VASP, in r²SCAN+rVV10, 4 runs (22 to 144 atoms): 412 to 1,364 s each on 32 vCPUs (AMD EPYC, Intel Xeon).", "single points in VASP, in rev-vdW-DF2, with spin, 2 runs (61 to 144 atoms): 376 to 1,083 s each on 32 vCPUs (AMD EPYC).", "single points in VASP, in rev-vdW-DF2, optB88-vdW, BEEF-vdW (22 atoms): 398 s on 16 vCPUs (AMD EPYC).", "search over packings with the learned potential PET-MAD-S and D3 (144 atoms): 1,150 s on 32 vCPUs (Intel Xeon)."]}